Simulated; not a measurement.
{"formula": "Fr2TlF5", "space_group": "P4/mmm", "property": "relaxed structure and formation energy", "method": {"name": "r²SCAN", "program": "our DFT code", "known_error": "On oxides and halides in our tests, it missed measured formation enthalpies by 0.07 eV per atom and volumes by 1% on average."}, "notes": ["A learned potential took the relaxation's first steps, and DFT finished it. No distortion of lower symmetry was looked for, except any that an order of spins or orbitals brings, so the crystal may be unstable against one.", "The values with spin–orbit coupling rest on a further run, with no atom moved. All the others leave it out. In our tests on six compounds, our DFT code and VASP differed by 0.01 eV per atom on average in the coupling's effect on the formation energy.", "The hull is built from a list of measured and predicted phases of these elements, in the same method. Most of those were relaxed by a learned potential and then loosely by DFT, which in a few left the potential's cell as it was.", "A label such as F1 counts that element's sites, in the structure's order.", "The formation energy is relative to bcc Fr (a calculated form, as the solid has never been made), hcp Tl and F₂ molecules.", "Our list of phases has no other structure of this formula, so none was compared.", "Nearly all the compounds of Fr from which the hull is built are copies of like elements' compounds, so a missing competing phase is likelier than usual.", "Francium has no stable isotope, so this crystal is radioactive.", "The gap of a halide in r²SCAN is typically 25 to 35% too narrow, by our tests."], "structure": {"cell": {"a": 6.774, "c": 4.464}, "sites": [["Fr", "2e", 0, 0.5, 0.5], ["Tl", "1a", 0, 0, 0], ["F", "1b", 0, 0, 0.5], ["F", "4j", 0.223, 0.223, 0]], "relaxed_in": "r²SCAN", "before_relaxation": {"source": "a guess, made by putting other elements into another crystal's structure, with its cell estimated from like compounds, by learned potentials and a fit to DFT's volumes", "space_group": "P4/mmm", "cell": {"a": 6.813, "c": 4.488}, "sites": [["Fr", "2e", 0, 0.5, 0.5], ["Tl", "1a", 0, 0, 0], ["F", "1b", 0, 0, 0.5], ["F", "4j", 0.2265, 0.2265, 0]]}}, "values": {"formation_energy_eV_per_atom": -2.514, "energy_above_hull_meV_per_atom": 0, "band_gap_eV": 3.82, "gap_is_direct": true, "least_direct_gap_eV": 3.82, "density_g_per_cm3": 6.04, "volume_Å3_per_atom": 25.61, "magnetic_order": "none", "formation_energy_with_spin_orbit_eV_per_atom": -2.499, "band_gap_with_spin_orbit_eV": 3.8, "least_direct_gap_with_spin_orbit_eV": 3.81, "dimensions_of_bonding": 3, "is_polar": false, "nearest_neighbours_Å": {"Tl–F": 2.14, "Fr–F": 3.28}, "neighbours": {"Fr": "10 F (8 at 3.28 and 2 at 3.39 Å)", "Tl": "6 F (4 at 2.14 and 2 at 2.23 Å) [TlF₆ octahedron]", "F1": "2 Tl at 2.23 Å (180° apart) and 4 Fr at 3.39 Å", "F2": "1 Tl at 2.14 Å and 4 Fr at 3.28 Å"}, "lowest_mixture_of_other_formulas": [{"formula": "Fr3TlF6", "space_group": "P2_1/c", "share_of_atoms": 0.625, "formation_energy_eV_per_atom": -2.595, "structure_is_by_analogy": true}, {"formula": "FrTlF4", "space_group": "Pbcm", "share_of_atoms": 0.375, "formation_energy_eV_per_atom": -2.379, "structure_is_by_analogy": true}], "energy_above_that_mixture_meV_per_atom": 0}, "notes_on_the_results": {"notes": ["Through its 6 F, Tl shares corners with 2 Tl (Tl–F–Tl 180°). That count leaves out Fr.", "The relaxed crystal is itself among the listed phases, one built by analogy with a form of Cs₂TlF₅.", "No moments survive from a start with parallel spins.", "The band gap is direct, at Γ. The valence bands are as high at Z, to within 0.01 eV."]}, "run_times": {"relaxation_and_ground_state": ["The learned potential PET-MAD, first guess at the structure, which DFT may not use (8 atoms): 11 s on 4 vCPUs (AMD EPYC).", "Our DFT code, r²SCAN single point, 3 runs (8 atoms): from 8 s (24 k-points) to 27 s (48 k-points, spin-polarised) on 4 vCPUs (Intel Xeon), summing to 53 s.", "Our DFT code, r²SCAN relaxation (8 atoms, 48 k-points, 6 steps): 44 s on 4 vCPUs (Intel Xeon).", "Our DFT code, r²SCAN single point with band energies, 2 runs (8 atoms, 48 k-points): 13 s (bands at 16 k-points) and 19 s (bands at 54 k-points) on 4 vCPUs (Intel Xeon).", "Our DFT code, r²SCAN+SOC single point with band energies (8 atoms, 24 k-points, bands at 11 k-points): 50 s on 4 vCPUs (Intel Xeon).", "Together these used 13 vCPU-minutes."]}}